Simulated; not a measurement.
{"series": "Wet etching by water, helped by H₃PO₄, with 3 further water molecules: Ge–H, with SiH₃ or GeH₃ on the centre", "what_changes": "the number of GeH₃ groups on the centre", "about": "These values are gathered from the members' own records, and the series may have further members that aren't given here. A pair of members is compared in the methods that have both. The methods disagree on it if two put it in opposite orders, each by more than any stated margin, and it's otherwise too close to tell if one is within that margin. Signs are counted likewise. A percentage is null where the mean size is within the margin. Agreement between methods doesn't show that they're right.", "quantities": [{"quantity": "the free-energy barrier at 25 °C, in kJ/mol, as the largest rise from the separate reactants, their complex or an intermediate", "methods_and_checks": ["Each cluster is a free molecule, whose name gives the bond that breaks after a dash, or as atoms 1 and 2 of its SMILES, and one step's rate isn't a film's etch rate. The functionals' values are def2-TZVPD single points by PySCF 2.15.1, in SMD water unless another continuum is named, on B3LYP-D4's structures, which a learned potential proposed, and with B3LYP-D4's vibrations. Any CCSD(T) is Psi4 1.11's DLPNO, with MP2's correction to the basis limit and ωB97M-V's solvation. The separate reactants are the cluster alone, and the etchant with its waters, each at 1 mol/L but for water, which is pure. Every method's barrier is along the path whose top is the lowest found by ωB97M-V, though it may start from a minimum beside that path, and every method's highest free energy is on that same path, which needn't be the lowest by the other methods. These calculations missed their check against measurements. ωB97M-V's barriers are 13 kJ/mol (17%) off on average for molecules in water, and order 49 of 53 clearly different pairs rightly, but its differences are about as far off as the measured ones are large. Against films' etch rates it's 27 kJ/mol (30%) off for Si, Ge and their compounds, and 44 (54%) too low for metals' oxides. It orders only 24 of 35 clear pairs of films rightly, and wrongly makes nitride faster than silica in dilute HF, and Ge slower than Si in H₂O₂.", "Water's own path also runs in such a bath, so a barrier above water's doesn't mean that this etchant slows the step."], "members": [{"member": "Ge(SiH₃)₃–H", "note": "Direct.", "ωB97M-V": 150.2, "PBE0-D3(BJ)": 147.5, "r²SCAN-D4": 140.6, "LC-ωPBE-D3(BJ)": 152.6, "ωB97M-V in C-PCM": 152.9}, {"member": "Ge(GeH₃)₃–H", "note": "Direct.", "ωB97M-V": 156.7, "PBE0-D3(BJ)": 150.6, "r²SCAN-D4": 142.9, "LC-ωPBE-D3(BJ)": 157.2, "ωB97M-V in C-PCM": 174.3}], "agreement": {"margin": 4.0, "all methods": {"on_each_member's_sign": {"agree": 2, "disagree": 0}, "on_each_pair's_order": {"agree": 0, "disagree": 0, "too_close_to_tell": 1}}, "PBE0-D3(BJ) against ωB97M-V": {"on_each_member's_sign": {"agree": 2, "disagree": 0}, "on_each_pair's_order": {"agree": 0, "disagree": 0, "too_close_to_tell": 1}, "mean_difference": -4.4, "mean_absolute_difference_as_percent_of_the_mean_size": 2.9, "mean_absolute_difference_in_changes_between_members_as_percent_of_their_mean_size": 52.3}, "r²SCAN-D4 against ωB97M-V": {"on_each_member's_sign": {"agree": 2, "disagree": 0}, "on_each_pair's_order": {"agree": 0, "disagree": 0, "too_close_to_tell": 1}, "mean_difference": -11.7, "mean_absolute_difference_as_percent_of_the_mean_size": 7.6, "mean_absolute_difference_in_changes_between_members_as_percent_of_their_mean_size": 64.6}, "LC-ωPBE-D3(BJ) against ωB97M-V": {"on_each_member's_sign": {"agree": 2, "disagree": 0}, "on_each_pair's_order": {"agree": 1, "disagree": 0}, "mean_difference": 1.45, "mean_absolute_difference_as_percent_of_the_mean_size": 0.9, "mean_absolute_difference_in_changes_between_members_as_percent_of_their_mean_size": 29.2}, "ωB97M-V in C-PCM against ωB97M-V": {"on_each_member's_sign": {"agree": 2, "disagree": 0}, "on_each_pair's_order": {"agree": 1, "disagree": 0}, "mean_difference": 10.2, "mean_absolute_difference_as_percent_of_the_mean_size": 6.6, "mean_absolute_difference_in_changes_between_members_as_percent_of_their_mean_size": 229.2}}}, {"quantity": "the path's highest free energy above the separate reactants at 25 °C, in kJ/mol", "methods_and_checks": ["Each cluster is a free molecule, whose name gives the bond that breaks after a dash, or as atoms 1 and 2 of its SMILES, and one step's rate isn't a film's etch rate. The functionals' values are def2-TZVPD single points by PySCF 2.15.1, in SMD water unless another continuum is named, on B3LYP-D4's structures, which a learned potential proposed, and with B3LYP-D4's vibrations. Any CCSD(T) is Psi4 1.11's DLPNO, with MP2's correction to the basis limit and ωB97M-V's solvation. The separate reactants are the cluster alone, and the etchant with its waters, each at 1 mol/L but for water, which is pure. Every method's barrier is along the path whose top is the lowest found by ωB97M-V, though it may start from a minimum beside that path, and every method's highest free energy is on that same path, which needn't be the lowest by the other methods. These calculations missed their check against measurements. ωB97M-V's barriers are 13 kJ/mol (17%) off on average for molecules in water, and order 49 of 53 clearly different pairs rightly, but its differences are about as far off as the measured ones are large. Against films' etch rates it's 27 kJ/mol (30%) off for Si, Ge and their compounds, and 44 (54%) too low for metals' oxides. It orders only 24 of 35 clear pairs of films rightly, and wrongly makes nitride faster than silica in dilute HF, and Ge slower than Si in H₂O₂.", "Water's own path also runs in such a bath, so a barrier above water's doesn't mean that this etchant slows the step."], "members": [{"member": "Ge(SiH₃)₃–H", "ωB97M-V": 150.2, "PBE0-D3(BJ)": 147.5, "r²SCAN-D4": 140.6, "LC-ωPBE-D3(BJ)": 152.6, "ωB97M-V in C-PCM": 152.9}, {"member": "Ge(GeH₃)₃–H", "ωB97M-V": 156.7, "PBE0-D3(BJ)": 150.6, "r²SCAN-D4": 142.9, "LC-ωPBE-D3(BJ)": 157.2, "ωB97M-V in C-PCM": 174.3}], "agreement": {"margin": 4.0, "all methods": {"on_each_member's_sign": {"agree": 2, "disagree": 0}, "on_each_pair's_order": {"agree": 0, "disagree": 0, "too_close_to_tell": 1}}, "PBE0-D3(BJ) against ωB97M-V": {"on_each_member's_sign": {"agree": 2, "disagree": 0}, "on_each_pair's_order": {"agree": 0, "disagree": 0, "too_close_to_tell": 1}, "mean_difference": -4.4, "mean_absolute_difference_as_percent_of_the_mean_size": 2.9, "mean_absolute_difference_in_changes_between_members_as_percent_of_their_mean_size": 52.3}, "r²SCAN-D4 against ωB97M-V": {"on_each_member's_sign": {"agree": 2, "disagree": 0}, "on_each_pair's_order": {"agree": 0, "disagree": 0, "too_close_to_tell": 1}, "mean_difference": -11.7, "mean_absolute_difference_as_percent_of_the_mean_size": 7.6, "mean_absolute_difference_in_changes_between_members_as_percent_of_their_mean_size": 64.6}, "LC-ωPBE-D3(BJ) against ωB97M-V": {"on_each_member's_sign": {"agree": 2, "disagree": 0}, "on_each_pair's_order": {"agree": 1, "disagree": 0}, "mean_difference": 1.45, "mean_absolute_difference_as_percent_of_the_mean_size": 0.9, "mean_absolute_difference_in_changes_between_members_as_percent_of_their_mean_size": 29.2}, "ωB97M-V in C-PCM against ωB97M-V": {"on_each_member's_sign": {"agree": 2, "disagree": 0}, "on_each_pair's_order": {"agree": 1, "disagree": 0}, "mean_difference": 10.2, "mean_absolute_difference_as_percent_of_the_mean_size": 6.6, "mean_absolute_difference_in_changes_between_members_as_percent_of_their_mean_size": 229.2}}}]}